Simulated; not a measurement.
{"title": "Ordered monolayers of R–SiMe₂(NMe₂) (R = phenyl) on Si(111), with one OH on each top Si atom", "method": "Plane-wave PAW DFT in VASP 6.6.1, at 0 K with no vibrations. rev-vdW-DF2 relaxed the structures, and r²SCAN+rVV10, optB88-vdW and BEEF-vdW are single points on those. The three vdW-DFs use VASP's recommended PAW datasets at 500 eV, and r²SCAN+rVV10 harder ones at 600 eV. The single points have real-space projectors, a dipole correction and on a metal a finer mesh of k-points than the relaxations. Smearing is Gaussian, of 0.15 eV on a metal and otherwise 0.03, and energies are extrapolated to none. At each density, rigid molecules with extended chains were packed from random starts, the learned potential PET-MAD-S with D3 relaxed and varied the best of those, and DFT relaxed the lowest few. The free molecule is the lowest of up to four conformers, with its chain extended.", "known_errors": "This kind of calculation missed our marks against measured monolayers, each of which was compared at its measured density, or else at the one with the lowest energy per molecule. For 33 layers the change of work function was off by 0.5 to 0.6 eV (69 to 87%, by the functional), mostly too negative, which is about as poor as guessing one value. Only 8 of those were measured from a clean face, and there rev-vdW-DF2 was off by 0.4 eV (56%). The tilts of 22 were off by 23° (109%), mostly too large. The thicknesses of 13 were off by 18%, and the densities of 18 by 19%, both mostly too small. The energies are unchecked. A second, harder search of 55 random layers found a packing over 0.1 eV lower for 3 of them, by up to 0.3 eV (16%). It moved their changes of work function, which depend strongly on the packing, by about 0.14 eV (12%) on average, and by up to 1.6 eV. Finer k-points moved 16 layers' energies by at most 0.02 eV (0.3% on average). The layer is a perfect crystal with at most three molecules in its cell, on a flat face. So small a cell can space the heads unevenly, which overstates a layer's crowding. A real layer has disordered chains, domains and pinholes, and may rebuild the face, as thiolates do on Cu, Ag and Au by binding adatoms. The search started from the stated form of the head, with acidic protons free to move, so another form may be lower. No barrier to forming the layer, or to its falling apart, was calculated. The energies leave out the entropy that a gas loses on binding, and any solvent, so they don't by themselves say which density forms. ", "face": {"name": "Si(111), with one OH on each top Si atom", "made": "The slab was cut from the bulk crystal, with 3 bilayers and an H-capped back. The lowest bilayer and its H are held. The best arrangements from annealing with the learned potential PET-MAD-S were at most 0.01 eV lower in DFT. It keeps the lattice constants of r²SCAN+rVV10, and was relaxed again in each layer's own cell.", "caveat": "The full, ordered layer is an idealised ending."}, "molecule": {"formula": "C₁₀H₁₇NSi", "smiles": "CN(C)[Si](C)(C)c1ccccc1", "R": "phenyl"}, "equation": "O–H* + R–SiMe₂(NMe₂) → O–SiMe₂R* + HNMe₂", "notation": "* marks what is on the face, and a negative energy is downhill from the clean face and the gas. A tilt is from the face's normal, and the thickness runs from the clean face's highest atom to each molecule's highest, both other than H, and is averaged over the cell's molecules. The change of work function is that of the vacuum level over the face, against that under the slab. It leaves out band bending.", "layers": [{"molecules_per_nm²": 3.13, "area_per_molecule_Å²": 32.0, "molecules_in_the_cell": 2, "k_points": "2×3", "energy_of_the_equation_per_molecule_eV": {"rev-vdW-DF2": -0.61, "r²SCAN+rVV10": -0.7, "optB88-vdW": -0.88, "BEEF-vdW": -0.25}, "energy_per_area_in_rev-vdW-DF2_eV_per_nm²": -1.9, "change_of_work_function_eV": {"rev-vdW-DF2": -0.3, "r²SCAN+rVV10": -0.26, "optB88-vdW": -0.3, "BEEF-vdW": -0.31}, "tilt_of_each_tail_degrees": [38, 33], "thickness_Å": 5.3, "each_molecule's_bonds_to_the_face_Å": ["Si–O 1.69", "Si–O 1.68"], "packings_relaxed_with_the_potential": 80, "DFT's_other_packings_above_it_eV_per_molecule": [0.06, 0.08], "notes_on_the_results": {"doubts": ["One of the face's O has moved by 1.9 Å under the layer, and the values include that change of the face."]}}, {"molecules_per_nm²": 2.61, "area_per_molecule_Å²": 38.4, "molecules_in_the_cell": 2, "k_points": "2×3", "energy_of_the_equation_per_molecule_eV": {"rev-vdW-DF2": -0.92, "r²SCAN+rVV10": -0.97, "optB88-vdW": -1.16, "BEEF-vdW": -0.64}, "energy_per_area_in_rev-vdW-DF2_eV_per_nm²": -2.4, "change_of_work_function_eV": {"rev-vdW-DF2": -0.11, "r²SCAN+rVV10": -0.09, "optB88-vdW": -0.11, "BEEF-vdW": -0.14}, "tilt_of_each_tail_degrees": [42, 42], "thickness_Å": 4.9, "each_molecule's_bonds_to_the_face_Å": ["Si–O 1.69", "Si–O 1.69"], "packings_relaxed_with_the_potential": 80, "DFT's_other_packings_above_it_eV_per_molecule": [0.03, 0.17]}, {"molecules_per_nm²": 2.23, "area_per_molecule_Å²": 44.8, "molecules_in_the_cell": 2, "k_points": "1×3", "energy_of_the_equation_per_molecule_eV": {"rev-vdW-DF2": -0.99, "r²SCAN+rVV10": -1.04, "optB88-vdW": -1.23, "BEEF-vdW": -0.8}, "energy_per_area_in_rev-vdW-DF2_eV_per_nm²": -2.2, "change_of_work_function_eV": {"rev-vdW-DF2": -0.33, "r²SCAN+rVV10": -0.31, "optB88-vdW": -0.33, "BEEF-vdW": -0.36}, "tilt_of_each_tail_degrees": [50, 42], "thickness_Å": 4.6, "each_molecule's_bonds_to_the_face_Å": ["Si–O 1.66", "Si–O 1.67"], "packings_relaxed_with_the_potential": 80, "DFT's_other_packings_above_it_eV_per_molecule": [0.01, 0.16]}], "between_the_densities": {"molecules_per_nm²_with_the_lowest_energy_per_molecule": {"rev-vdW-DF2": 2.23, "r²SCAN+rVV10": 2.23, "optB88-vdW": 2.23, "BEEF-vdW": 2.23}, "one_density_is_within_0.05_eV_of_the_lowest_in_every_method": true, "energy_of_each_added_molecule_eV": {"from 2.23 to 2.61 per nm²": {"rev-vdW-DF2": -0.5, "r²SCAN+rVV10": -0.5, "optB88-vdW": -0.8, "BEEF-vdW": 0.4}, "from 2.61 to 3.13 per nm²": {"rev-vdW-DF2": 0.9, "r²SCAN+rVV10": 0.6, "optB88-vdW": 0.5, "BEEF-vdW": 1.7}}, "note": "An added molecule's energy is a small difference between two layers, which magnifies their errors several times."}, "structure_of_one_layer": {"molecules_per_nm²": 2.61, "cell_Å": [[-5.766, 9.986, 0.0], [-5.766, -3.329, 0.0], [0.0, 0.0, 36.0]], "atoms_Å": ["Si -5.77 1.11 2.50 held", "H -5.77 1.11 1.00 held", "Si -1.92 3.33 3.28 held", "Si -3.85 -0.03 5.64", "Si -5.75 -1.12 6.50", "Si -7.70 8.87 8.88", "Si -9.58 7.66 9.63", "O -9.41 7.27 11.25", "Si -3.84 -2.22 2.50 held", "H -3.84 -2.22 1.00 held", "Si 0.00 0.00 3.28 held", "Si -7.66 6.67 5.64", "Si -9.62 5.56 6.30", "Si -5.75 5.52 8.90", "Si -7.77 4.48 9.53", "O -8.13 4.66 11.17", "H -8.34 5.60 11.40", "Si -1.92 1.11 2.50 held", "H -1.92 1.11 1.00 held", "Si -3.84 0.00 3.28 held", "Si -5.80 -3.31 5.63", "Si -1.92 -1.11 6.49", "Si -9.63 5.55 8.60", "Si -5.71 7.79 9.56", "O -5.57 7.93 11.24", "H -4.64 7.92 11.55", "Si -7.69 4.44 2.50 held", "H -7.69 4.44 1.00 held", "Si -3.84 6.66 3.28 held", "Si -5.80 3.34 5.63", "Si -7.69 2.22 6.49", "Si -3.86 2.22 8.60", "Si -5.71 1.13 9.56", "O -5.55 1.27 11.24", "H -4.62 1.25 11.55", "Si -5.77 7.77 2.50 held", "H -5.77 7.77 1.00 held", "Si -7.69 6.66 3.28 held", "Si -9.61 3.30 5.64", "Si -5.75 5.54 6.50", "Si -7.69 2.21 8.89", "Si -3.81 4.33 9.63", "O -3.64 3.94 11.25", "Si -3.84 4.44 2.50 held", "H -3.84 4.44 1.00 held", "Si -5.77 3.33 3.28 held", "Si -7.66 0.01 5.64", "Si -3.85 2.23 6.30", "Si -5.75 -1.13 8.90", "Si -2.01 1.15 9.53", "O -2.36 1.34 11.17", "H -2.58 2.27 11.40", "Si -3.84 -2.24 12.86", "C -5.56 -1.59 13.11", "C -2.50 -1.01 13.24", "C -3.61 -3.71 14.03", "C -2.43 -3.82 14.78", "C -2.30 -4.75 15.81", "C -3.37 -5.58 16.14", "C -4.56 -5.49 15.42", "C -4.67 -4.57 14.37", "H -5.68 -1.37 14.18", "H -5.75 -0.67 12.54", "H -6.32 -2.33 12.83", "H -1.56 -1.33 12.76", "H -2.75 -0.02 12.84", "H -2.34 -0.90 14.32", "H -1.59 -3.16 14.55", "H -1.36 -4.82 16.37", "H -3.28 -6.30 16.96", "H -5.41 -6.12 15.68", "H -5.62 -4.49 13.83", "Si -3.82 4.42 12.86", "C -5.54 5.07 13.11", "C -2.48 5.65 13.23", "C -3.60 2.96 14.04", "C -2.42 2.86 14.80", "C -2.30 1.93 15.84", "C -3.36 1.09 16.15", "C -4.55 1.18 15.42", "C -4.66 2.09 14.37", "H -5.66 5.30 14.18", "H -5.73 5.99 12.53", "H -6.31 4.33 12.83", "H -1.54 5.33 12.75", "H -2.73 6.64 12.83", "H -2.32 5.76 14.32", "H -1.58 3.52 14.58", "H -1.36 1.87 16.41", "H -3.28 0.37 16.97", "H -5.39 0.53 15.67", "H -5.60 2.16 13.82"]}, "run_times": ["rev-vdW-DF2 relaxation of a molecule in VASP, with the learned potential PET-MAD-S choosing the steps, 2 runs (29 atoms): 365 to 416 s each on 32 vCPUs (AMD EPYC).", "single points of a molecule in VASP, in rev-vdW-DF2, optB88-vdW, BEEF-vdW (29 atoms): 282 s on 32 vCPUs (AMD EPYC).", "single points of a molecule in VASP, in r²SCAN+rVV10 (29 atoms): 489 s on 32 vCPUs (AMD EPYC).", "rev-vdW-DF2 relaxation of a molecule in VASP, with the learned potential PET-MAD-S choosing the steps (10 atoms): 458 s on 8 vCPUs (AMD EPYC).", "single points of a molecule in VASP, in rev-vdW-DF2, optB88-vdW, BEEF-vdW (10 atoms): 708 s on 8 vCPUs (AMD EPYC).", "single points of a molecule in VASP, in r²SCAN+rVV10 (10 atoms): 599 s on 8 vCPUs (AMD EPYC).", "search over packings with the learned potential PET-MAD-S and D3, 3 runs (83 to 101 atoms): 543 to 681 s each on 32 vCPUs (AMD EPYC, Intel Xeon).", "rev-vdW-DF2 relaxation in VASP, with the learned potential PET-MAD-S choosing the steps, 15 runs (54 to 101 atoms): 254 to 836 s each on 32 vCPUs (AMD EPYC, Intel Xeon).", "rev-vdW-DF2 relaxation in VASP, with the learned potential PET-MAD-S choosing the steps, 2 runs (45 atoms): 426 to 586 s each on 16 vCPUs (AMD EPYC).", "single points in VASP, in rev-vdW-DF2, optB88-vdW, BEEF-vdW, 5 runs (54 to 101 atoms): 287 to 739 s each on 32 vCPUs (AMD EPYC).", "single points in VASP, in r²SCAN+rVV10, 6 runs (45 to 101 atoms): 295 to 837 s each on 32 vCPUs (AMD EPYC).", "single points in VASP, in rev-vdW-DF2, with spin, 3 runs (83 to 101 atoms): 229 to 437 s each on 32 vCPUs (AMD EPYC, Intel Xeon).", "single points in VASP, in rev-vdW-DF2, optB88-vdW, BEEF-vdW (45 atoms): 451 s on 16 vCPUs (AMD EPYC)."]}